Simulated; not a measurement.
{"formula": "LaPt4Al", "space_group": "Cmmm", "property": "plasma frequency and Fermi velocity", "method": {"name": "r²SCAN", "program": "The DFT code and BoltzTraP2 26.3.1", "known_error": "In our tests on 28 metals, its plasma frequencies missed the measured ones by 13% in the median and were mostly too high, most of all in the magnets Fe and FeSn, at 1.7 and 2.6 times the measured."}, "notes": ["BoltzTraP2 interpolated the bands from 2112 irreducible k-points. The sums over the Fermi surface are at 300 K, without spin–orbit coupling. The plasma frequency is Drude's, unscreened. All electrons are taken to have one mean free path λ, which isn't calculated. Correlations that make electrons heavier are left out."], "structure": {"cell": {"a": 5.646, "b": 8.858, "c": 4.396}, "sites": [["La", "2a", 0, 0, 0], ["Pt", "4f", 0.25, 0.25, 0.5], ["Pt", "4i", 0, 0.3391, 0], ["Al", "2c", 0.5, 0, 0.5]], "relaxed_in": "r²SCAN", "starting_structure": "a guess, made by putting other elements into another crystal's structure, and relaxing or resizing it with learned potentials"}, "values": {"plasma_frequency_eV": 4.32, "rms_fermi_velocity_1e5_m_per_s": 6.62, "resistivity_times_mean_free_path_1e-16_ohm_m2": 18.7, "lowest_plasma_frequency_eV": 4.15, "highest_plasma_frequency_eV": 4.54, "resistivity_times_mean_free_path_along_best_axis_1e-16_ohm_m2": 16.9, "resistivity_times_mean_free_path_along_worst_axis_1e-16_ohm_m2": 20.7}, "ground_state": {"method": "r²SCAN", "program": "dft", "energy_above_hull_meV_per_atom": 0, "magnetic_order": "none"}, "notes_on_the_results": {"notes": ["The plasma frequency is 4.54 eV along c, 4.27 along a and 4.15 along b, with a root mean square of 4.32. On their own k-mesh, these sums have 0.30 states per eV and atom at the Fermi level.", "The resistivity times λ is 16.9 × 10⁻¹⁶ Ω m² along c, 18.7 along a and 20.7 along b, with a harmonic mean of 18.7."]}, "run_times": {"this_property": ["r²SCAN single point with band energies (6 atoms, 420 k-points, bands at 120 k-points): 14 s on 4 vCPUs (AMD EPYC).", "r²SCAN single point with band energies, 7 runs (6 atoms, 420 k-points): from 8 s (bands at 310 k-points) to 14 s (bands at 1,056 k-points) on 16 vCPUs (AMD EPYC), summing to 78 s.", "BoltzTraP2, band interpolation and Boltzmann transport, 4 runs (6 atoms, 6 bands): from 9 s (310 irreducible k-points) to 29 s (2,112 irreducible k-points) on 4 vCPUs (AMD EPYC), summing to 60 s.", "Together these used 26 vCPU-minutes."]}}